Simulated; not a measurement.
{"material": "I4/mmm MoSi₂(110) on P-3m1 BaMg₂As₂(0001)", "family": "metals on semiconductors and insulators", "design": {"substrate": "BaMg2As2", "film": "MoSi2", "fit": 1}, "method": "One abrupt interface between two stoichiometric slabs in vacuum, at 0 K, with the film strained to the substrate. Each crystal was relaxed beforehand in r²SCAN+rVV10 in VASP. The learned potential PET-MAD ranked its faces and endings, and with D3 chose the arrangement, and but for a ferromagnet set the film's thinning and inner displacements and each slab's far face, which DFT holds as they are. r²SCAN+rVV10 in our DFT code (PAW, 480 eV, dipole correction) relaxed up to 6 Å on each side of the interface, and the same atoms of each slab alone, for up to three pairs of endings. The values are those of the pair with the highest work of separation less what its two cuts cost in the potential. Band edges are those of the unstrained bulk crystals in HSE06, plus any spin–orbit shift from r²SCAN in VASP, lined up by the atoms' potentials in each slab's middle, and followed to the interface along any field there.", "check_against_measurements": {"summary": "The barriers were compared with published measurements on 249 pairs, whatever face was measured and with a pair's two barriers related by its measured gap, and were 0.45 eV off for electrons and 0.53 for holes (root mean square), with the largest misses on wide gaps. Their differences between two substrates under one metal beat predicting none, though for electrons only narrowly without the gaps of over 5 eV, but those between two metals on one substrate didn't: they were 0.44 eV off against 0.38, though 70% of those measured at 0.2 eV or more had the right sign. The works were compared with those of 62 pairs, mostly from liquid drops on ceramics or glass and then raised by 28% (the median by which the solid metals' calculated surface energies exceed their liquids' measured surface tensions), and were 0.76 J/m² too high on average, most of all on nitrides, SiC and diamond, and their differences were worse than predicting none (1.04 against 0.54 J/m²). The dipole is unchecked. Where two metals' barriers were calculated to differ by 0.65 eV or more, the measured difference was typically a third of that, so a ranking of metals is the calculation's, and may not hold in real contacts. The 25 electron barriers that were calculated at 0.6 eV or less, with 1.5 eV or more for holes, were 0.5 eV too low on average. About a fifth of the library was added after this comparison: most of its magnets, ordered alloys and semimetals, every crystal of over 24 atoms, and those with Pr, Nd or a noble gas. Eleven electron barriers with those metals, seven of them Cr's, were then 0.77 eV off, or 0.43 without Cr on BN, which was 2.2 eV too low. Three more were stopped unfinished.", "properties": {"electron barrier": {"bar": "missed, with an error in a change of substrate of 0.63 eV, against a bar of 0.40 and 1.31 for predicting no change", "least_change_taken_as_resolved": "0.65 eV"}, "hole barrier": {"bar": "missed, with an error in a change of substrate of 0.80 eV, against a bar of 0.40 and 1.71 for predicting no change", "least_change_taken_as_resolved": "0.8 eV"}}, "failed": {"a barrier's change between two metals on one substrate": "an error of 0.44 eV, against a bar of 0.40 and 0.38 for predicting no change", "work of separation": "an error in a change of 1.04 J/m², against a bar of 0.45 and 0.54 for predicting no change"}}, "known_limit": "Against measurements of liquid metals on crystals with a gap, this method's works of separation did worse than predicting no change. They are those of ideal, clean faces, and can be many times the measured ones, above all on diamond, SiC and nitrides.", "warnings": ["Nothing tests whether the two crystals would react, or whether this interface could be grown. Other faces, endings or oxygen contents can give very different values."], "substrate": {"formula": "BaMg2As2", "space_group": "P-3m1", "lattice_lengths_A": [4.468, 4.468, 7.729], "face": "(0001)", "cells_in_the_ending": 1, "outer_planes_before_relaxing": "Mg, As at 0.8 Å, Ba at 2.9 Å", "hse06_gap_eV": 1.57, "spin_orbit_coupling_included": true, "bare_ionisation_energy_eV": 4.28, "bare_electron_affinity_eV": 2.71}, "film": {"formula": "MoSi2", "space_group": "I4/mmm", "lattice_lengths_A": [3.198, 3.198, 7.817], "face": "(110)", "cells_in_the_ending": 1, "outer_planes_before_relaxing": "MoSi₂, MoSi₂ at 2.3 Å", "bare_work_function_eV": 4.16}, "fit": "1 cell of MoSi₂(110) on 1 of BaMg₂As₂(0001), with [1-1-1] along [11-20], in 17.3 Å² and 33 atoms; the film is strained by −1.0% and −1.2% in the plane and +0.4% along its normal", "values": {"electron_barrier_eV": 0.28, "hole_barrier_eV": 1.29, "work_of_separation_J_per_m2": 1.51, "shortest_distance_across_A": 2.58, "interface_dipole_eV": 1.17}, "standard_errors": {}, "definitions": {"electron_barrier_eV": "The substrate's conduction edge less the Fermi level.", "hole_barrier_eV": "The Fermi level less the substrate's valence edge.", "work_of_separation_J_per_m2": "The energy to part the interface into two relaxed slabs, with the film still strained.", "shortest_distance_across_A": "The shortest distance between an atom of the substrate and one of the film.", "interface_dipole_eV": "How far joining raises the film's levels against the substrate's, from where a common vacuum level puts them."}, "search": ["the learned potential PET-MAD, with D3's dispersion, relaxed 32 placings, and has a work of separation of 1.91 J/m² for this one", "BaMg₂As₂ ends, before relaxing and in one cell of its face, in Mg, As at 0.8 Å, Ba at 2.9 Å", "MoSi₂ ends, before relaxing and in one cell of its face, in MoSi₂, MoSi₂ at 2.3 Å"], "other_endings": [], "bonding": "shortest distance across 2.58 Å (Si–Mg, the film's atom first); contacts within 1.17 times their covalent radii and 0.7 Å of both atoms' shortest: Si–Mg 5.8 per nm² at 2.58 Å, Mo–As 5.8 per nm² at 3.03 Å", "structure": {"cell_A": [[4.468, 0.0, 0.0], [-2.234, 3.869, 0.0], [0.0, 0.0, 48.0]], "symbols": "Mg As Ba As Mg Mg As Ba As Mg Mg As Ba As Mg Mo Si Si Mo Si Si Mo Si Si Mo Si Si Mo Si Si Mo Si Si", "substrate_atoms": 15, "positions_from_the_learned_potential_A": [[2.23, 1.29, 6.75], [-0.0, 2.58, 7.32], [0.0, 0.0, 9.52], [2.23, 1.29, 11.63], [0.0, 2.58, 12.42], [2.23, 1.29, 14.32], [0.0, 2.58, 15.12], [0.0, 0.0, 17.24], [2.23, 1.29, 19.35], [0.0, 2.58, 20.15], [2.23, 1.29, 22.05], [0.0, 2.58, 22.85], [0.0, 0.0, 24.92], [2.26, 1.3, 27.12], [0.07, 2.62, 27.63], [0.57, 2.88, 41.17], [0.59, 0.31, 41.25], [2.79, 1.58, 41.25], [1.69, 0.94, 38.97], [-0.54, 2.24, 39.01], [1.68, 3.52, 39.01], [0.57, 2.88, 36.74], [0.58, 0.3, 36.74], [2.79, 1.59, 36.74], [1.69, 0.94, 34.48], [-0.53, 2.24, 34.5], [1.68, 3.52, 34.5], [0.57, 2.88, 32.23], [0.58, 0.3, 32.2], [2.78, 1.57, 32.23], [1.7, 0.95, 29.96], [-0.55, 2.23, 30.11], [1.69, 3.52, 29.95]], "relaxed_positions_A": [[2.23, 1.29, 6.75], [-0.0, 2.58, 7.32], [0.0, 0.0, 9.52], [2.23, 1.29, 11.63], [0.0, 2.58, 12.42], [2.23, 1.29, 14.32], [0.0, 2.58, 15.12], [0.0, 0.0, 17.24], [2.23, 1.29, 19.35], [0.0, 2.58, 20.15], [2.23, 1.29, 22.05], [0.0, 2.58, 22.85], [0.02, 0.0, 24.94], [2.3, 1.3, 27.09], [0.12, 2.62, 27.66], [0.54, 2.88, 41.24], [0.56, 0.31, 41.33], [2.76, 1.58, 41.33], [1.66, 0.94, 39.05], [-0.57, 2.24, 39.09], [1.65, 3.52, 39.09], [0.54, 2.88, 36.81], [0.55, 0.3, 36.81], [2.76, 1.59, 36.81], [1.65, 0.94, 34.54], [-0.57, 2.24, 34.55], [1.65, 3.52, 34.56], [0.54, 2.88, 32.29], [0.55, 0.3, 32.26], [2.75, 1.58, 32.27], [1.67, 0.96, 30.02], [-0.58, 2.24, 30.11], [1.65, 3.52, 30.03]], "largest_force_eV_per_A": 0.029}, "run_times": ["structure search with the learned potential PET-MAD and D3 (33 atoms): 75 s on 16 vCPUs (AMD EPYC).", "r²SCAN+rVV10 potentials and edges of a bulk crystal in our DFT code (5 atoms): 4 s on 16 vCPUs (AMD EPYC).", "HSE06 band edges of a bulk crystal in our DFT code (5 atoms): 6 s on 16 vCPUs (AMD EPYC).", "r²SCAN+rVV10 relaxation of a slab in our DFT code, 3 runs (15 to 33 atoms): 15 to 45 s each on 16 vCPUs (AMD EPYC, Intel Xeon).", "r²SCAN+rVV10 single point of a slab in our DFT code, 3 runs (15 to 33 atoms): 9 to 51 s each on 16 vCPUs (AMD EPYC)."]}